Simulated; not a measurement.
{"material": "Fm-3m Ba₂MgWO₆(111) on P4₂/m La₂Pd₂O₅(110)", "family": "junctions of semiconductors and insulators", "design": {"substrate": "La2Pd2O5", "film": "Ba2MgWO6", "fit": 1}, "method": "One abrupt interface between two stoichiometric slabs in vacuum, at 0 K, with the film strained to the substrate. Indices are on the axes of each space group's standard setting. Each crystal was relaxed beforehand in r²SCAN+rVV10 in VASP. The learned potential PET-MAD ranked its faces and endings, and with D3 chose the arrangement, and but for magnetic metals and some other magnets set the film's thinning and inner displacements and each slab's far face, which DFT holds as they are. r²SCAN+rVV10 in our DFT code (PAW, 480 eV, dipole correction) relaxed up to 6 Å on each side of the interface, and the same atoms of each slab alone, for up to three pairs of endings. The values are those of the pair with the highest work of separation less the cost of its two cuts, which is the potential's less what the bare slabs gain in DFT. Band edges are those of the unstrained bulk crystals in HSE06, plus any spin–orbit shift from r²SCAN in VASP, lined up by the atoms' potentials in each slab's middle, and followed to the interface along any field there.", "check_against_measurements": {"summary": "The valence offsets were compared with published measurements on 103 pairs, whatever face was measured, and the conduction offsets on 40, many of them derived from measured gaps. They were 0.91 and 0.93 eV off (root mean square). Half of the valence offsets were within 0.38 eV, but 19 missed by over 1 eV, and the worst by 3.9 eV. Sorted afterwards, those with a face that is said to be made neutral by a partly filled plane, or with a warning of a field, did no better than predicting no change, and those with a gap of over 6 eV were about 1.2 eV off. The work and the dipole are unchecked. About a fifth of the library was added after this comparison: most of its magnets, ordered alloys and semimetals, every crystal of over 24 atoms, and those with Pr, Nd or a noble gas.", "properties": {"valence offset": {"bar": "missed, with a mean error in a change of 0.92 eV, against a bar of 0.35 and 1.76 for predicting no change", "least_change_taken_as_resolved": "0.95 eV"}, "conduction offset": {"bar": "missed, with a mean error in a change of 0.70 eV, against a bar of 0.35 and 1.42 for predicting no change", "least_change_taken_as_resolved": "0.95 eV"}}}, "known_limit": "Our DFT code often warns that a k-mesh, which is shifted off Γ, lacks the crystal's symmetry. For 107 bulk crystals with that warning, the HSE06 gaps were within 0.1 eV of VASP's. Its effect on the slabs is untested.", "warnings": ["Nothing tests how far the two crystals would react in time, or whether this interface could be grown. Other faces, endings or oxygen contents can give very different values."], "caution": "Some of these results are doubtful; see the notes after them.", "substrate": {"formula": "La2Pd2O5", "space_group": "P4_2/m", "lattice_lengths_A": [6.678, 6.678, 5.611], "face": "(110)", "cells_in_the_ending": 1, "outer_planes_before_relaxing": "LaO₂, Pd at 0.5 Å, LaO₂ at 1.0 Å, Pd at 1.4 Å", "on_the_relaxed_bare_face": "each element's outermost atom lies at a depth of 0.0 Å for O, 0.2 Å for La and 0.4 Å for Pd", "hse06_gap_eV": 2.86, "r2scan_rvv10_gap_without_spin_orbit_coupling_eV": 1.48, "spin_orbit_coupling_included": true, "bare_ionisation_energy_eV": 4.85, "bare_electron_affinity_eV": 1.99}, "film": {"formula": "Ba2MgWO6", "space_group": "Fm-3m", "lattice_lengths_A": [8.076, 8.076, 8.076], "face": "(111)", "cells_in_the_ending": 2, "outer_planes_before_relaxing": "Mg, Ba₂O₆ at 1.2 Å, W₂ at 2.3 Å", "on_the_relaxed_bare_face": "each element's outermost atom lies at a depth of 0.0 Å for Mg, 0.6 Å for O, 0.7 Å for Ba and 1.8 Å for W", "note": "The lattice lengths are the unstrained crystal's, and the bare levels the strained film's.", "hse06_gap_eV": 4.29, "r2scan_rvv10_gap_without_spin_orbit_coupling_eV": 3.31, "spin_orbit_coupling_included": true, "bare_ionisation_energy_eV": 4.62, "bare_electron_affinity_eV": 0.33}, "fit": "2 cells of Ba₂MgWO₆(111) on 1 of La₂Pd₂O₅(110), with [1-10] along [001], in 53.0 Å² and 170 atoms; the film is strained by −1.7% and −4.5% in the plane and +1.9% along its normal", "values": {"valence_offset_eV": -0.49, "conduction_offset_eV": 0.94, "work_of_separation_J_per_m2": 2.04, "shortest_distance_across_A": 2.25, "interface_dipole_eV": -0.72, "alignment": "straddling (type I), with the lower conduction edge in La₂Pd₂O₅ and the higher valence edge in La₂Pd₂O₅"}, "standard_errors": {}, "definitions": {"valence_offset_eV": "The film's valence edge less the substrate's.", "conduction_offset_eV": "The film's conduction edge less the substrate's.", "work_of_separation_J_per_m2": "The energy to part the interface into two relaxed slabs, with the film still strained.", "shortest_distance_across_A": "The shortest distance between an atom of the substrate and one of the film.", "interface_dipole_eV": "How far joining raises the film's levels against the substrate's, from where a common vacuum level puts them."}, "search": ["the learned potential PET-MAD, with D3's dispersion, relaxed 32 placings of 2 pairs of endings, and has a work of separation of 2.20 J/m² for this one", "La₂Pd₂O₅ ends, before relaxing and in one cell of its face, in LaO₂, Pd at 0.5 Å, LaO₂ at 1.0 Å, Pd at 1.4 Å", "Ba₂MgWO₆(111) is made neutral by a partly filled outer plane, and ends, before relaxing and in 2 cells of its face, in Mg, Ba₂O₆ at 1.2 Å, W₂ at 2.3 Å"], "other_endings": ["in the same DFT with La₂Pd₂O₅ ending in La, O₂ at 1.1 Å, Pd at 1.6 Å, LaO₂ at 2.1 Å, which ranks 0.45 J/m² behind: valence offset −1.49 eV, conduction offset −0.06 eV, dipole +0.14 eV and work of separation 1.59 J/m², with a bare ionisation energy of 2.99 eV for La₂Pd₂O₅ and Mg–O nearest across (its joined cell's furthest atom, of La, moved 0.65 Å)"], "bonding": "shortest distance across 2.25 Å (Mg–O, the film's atom first); contacts within 1.17 times their covalent radii and 0.7 Å of both atoms' shortest: Mg–O 7.5 per nm² at 2.25–2.40 Å, O–La 7.5 per nm² at 2.46–2.96 Å, Ba–O 3.8 per nm² at 2.89 Å, Ba–Pd 1.9 per nm² at 3.23 Å", "structure": {"cell_A": [[5.611, 0.0, 0.0], [0.0, 9.444, 0.0], [0.0, 0.0, 56.0]], "symbols": "O O La Pd O O La Pd O O Pd La O O Pd La O O O O La Pd O O La Pd O O Pd La O O Pd La O O O O La Pd O O La Pd O O Pd La O O Pd La O O O O La Pd O O La Pd O O Pd La O O Pd La O O O O La Pd O O La Pd O O Pd La O O Pd La O O Mg Ba Ba O O O O O O W W O O O O O O Ba Ba Mg Mg Ba Ba O O O O O O W W O O O O O O Ba Ba Mg Mg Ba Ba O O O O O O W W O O O O O O Ba Ba Mg Mg Ba Ba O O O O O O W W O O O O O O Ba Ba Mg", "substrate_atoms": 90, "positions_from_the_learned_potential_A": [[1.45, 3.62, 7.17], [4.16, 3.63, 7.17], [5.61, 8.3, 7.32], [2.8, 5.05, 7.56], [4.2, 6.57, 7.94], [1.41, 6.57, 7.95], [2.81, 1.97, 8.2], [0.0, 3.37, 8.5], [4.23, 9.4, 8.71], [1.38, 9.4, 8.7], [5.61, 6.08, 9.35], [2.81, 7.66, 9.66], [1.38, 2.85, 9.95], [4.24, 2.85, 9.95], [2.8, 4.28, 10.33], [0.0, 0.75, 10.62], [4.17, 5.72, 10.77], [1.44, 5.72, 10.77], [1.43, 8.5, 11.74], [4.18, 8.5, 11.74], [5.61, 3.98, 11.89], [2.81, 0.45, 12.27], [4.25, 1.86, 12.65], [1.36, 1.86, 12.65], [2.81, 6.47, 12.87], [0.0, 8.09, 13.16], [4.21, 4.72, 13.61], [1.4, 4.72, 13.61], [0.0, 1.35, 14.07], [2.81, 2.97, 14.36], [1.36, 7.58, 14.58], [4.25, 7.58, 14.58], [2.81, 8.99, 14.96], [0.0, 5.46, 15.36], [4.17, 0.97, 15.48], [1.45, 0.97, 15.48], [1.45, 3.76, 16.47], [4.17, 3.76, 16.47], [0.0, 8.7, 16.59], [2.81, 5.18, 16.99], [4.25, 6.58, 17.37], [1.36, 6.58, 17.37], [2.81, 1.75, 17.6], [0.0, 3.37, 17.88], [4.21, 0.0, 18.34], [1.4, 0.0, 18.34], [0.0, 6.07, 18.79], [2.81, 7.7, 19.08], [1.36, 2.86, 19.3], [4.25, 2.86, 19.3], [2.81, 4.27, 19.69], [0.0, 0.74, 20.09], [4.17, 5.69, 20.2], [1.45, 5.69, 20.2], [1.45, 8.48, 21.2], [4.17, 8.48, 21.2], [0.0, 3.98, 21.31], [2.81, 0.45, 21.71], [4.25, 1.86, 22.09], [1.36, 1.86, 22.09], [2.81, 6.47, 22.32], [0.0, 8.09, 22.61], [4.21, 4.72, 23.06], [1.4, 4.72, 23.06], [0.0, 1.35, 23.51], [2.81, 2.97, 23.8], [1.36, 7.58, 24.02], [4.25, 7.58, 24.02], [2.81, 8.99, 24.41], [5.61, 5.46, 24.79], [4.17, 0.96, 24.94], [1.44, 0.96, 24.94], [1.44, 3.71, 25.94], [4.18, 3.72, 25.94], [0.0, 8.69, 26.06], [2.8, 5.19, 26.34], [4.17, 6.65, 26.68], [1.43, 6.64, 26.68], [2.81, 1.7, 27.04], [0.0, 3.35, 27.36], [4.19, 9.39, 27.89], [1.43, 9.39, 27.89], [5.61, 6.08, 27.97], [2.8, 7.53, 28.63], [1.36, 2.9, 28.83], [4.26, 2.91, 28.83], [2.81, 4.33, 29.02], [0.0, 0.9, 29.48], [4.28, 5.67, 29.37], [1.33, 5.66, 29.36], [2.8, 2.4, 48.83], [2.8, 8.57, 48.2], [5.61, 4.13, 48.03], [4.14, 6.34, 47.95], [1.45, 6.34, 47.95], [2.8, 4.08, 48.16], [1.3, 1.56, 48.23], [4.3, 1.56, 48.23], [5.6, 8.7, 48.04], [2.8, 5.6, 46.94], [5.6, 0.76, 47.02], [1.45, 4.73, 45.81], [4.15, 4.73, 45.8], [2.8, 7.09, 45.75], [4.23, 0.08, 45.88], [1.37, 0.08, 45.88], [5.6, 2.37, 45.9], [2.8, 2.4, 45.64], [5.61, 7.1, 45.75], [2.8, 8.69, 44.58], [5.6, 3.96, 44.59], [2.8, 5.54, 43.4], [5.6, 0.82, 43.4], [4.14, 3.15, 43.33], [1.45, 3.16, 43.32], [2.81, 0.85, 43.33], [1.33, 7.87, 43.33], [4.26, 7.88, 43.32], [0.0, 5.57, 43.33], [2.8, 2.39, 42.19], [5.6, 7.11, 42.19], [1.45, 1.62, 41.06], [4.15, 1.61, 41.06], [2.79, 3.92, 41.06], [4.26, 6.34, 41.06], [1.34, 6.34, 41.06], [5.59, 8.65, 41.06], [2.8, 8.67, 40.99], [5.6, 3.95, 40.99], [2.8, 5.53, 39.82], [5.6, 0.81, 39.82], [2.8, 2.4, 38.65], [5.6, 7.12, 38.65], [4.14, 0.0, 38.58], [1.45, 0.01, 38.57], [2.81, 7.14, 38.58], [1.33, 4.72, 38.58], [4.26, 4.73, 38.57], [0.0, 2.42, 38.58], [2.8, 8.68, 37.44], [5.6, 3.96, 37.44], [1.45, 7.92, 36.31], [4.15, 7.91, 36.31], [2.79, 0.78, 36.31], [4.26, 3.19, 36.31], [1.34, 3.19, 36.31], [5.59, 5.5, 36.31], [2.8, 5.53, 36.24], [5.6, 0.8, 36.24], [2.8, 2.39, 35.07], [5.6, 7.1, 35.06], [2.8, 8.65, 33.81], [5.6, 3.99, 33.94], [4.15, 6.33, 33.84], [1.45, 6.33, 33.84], [2.8, 4.0, 33.92], [1.36, 1.57, 33.76], [4.23, 1.57, 33.76], [5.6, 8.72, 33.77], [2.8, 5.52, 32.68], [5.6, 0.81, 32.68], [1.41, 4.66, 31.75], [4.19, 4.65, 31.74], [2.8, 6.98, 31.54], [4.32, 0.07, 31.44], [1.28, 0.07, 31.44], [5.6, 2.35, 31.47], [2.8, 2.36, 31.56], [5.61, 7.04, 31.53], [5.61, 4.14, 30.35]], "relaxed_positions_A": [[1.45, 3.62, 7.17], [4.16, 3.63, 7.17], [5.61, 8.3, 7.32], [2.8, 5.05, 7.56], [4.2, 6.57, 7.94], [1.41, 6.57, 7.95], [2.81, 1.97, 8.2], [0.0, 3.37, 8.5], [4.23, 9.4, 8.71], [1.38, 9.4, 8.7], [5.61, 6.08, 9.35], [2.81, 7.66, 9.66], [1.38, 2.85, 9.95], [4.24, 2.85, 9.95], [2.8, 4.28, 10.33], [0.0, 0.75, 10.62], [4.17, 5.72, 10.77], [1.44, 5.72, 10.77], [1.43, 8.5, 11.74], [4.18, 8.5, 11.74], [5.61, 3.98, 11.89], [2.81, 0.45, 12.27], [4.25, 1.86, 12.65], [1.36, 1.86, 12.65], [2.81, 6.47, 12.87], [0.0, 8.09, 13.16], [4.21, 4.72, 13.61], [1.4, 4.72, 13.61], [0.0, 1.35, 14.07], [2.81, 2.97, 14.36], [1.36, 7.58, 14.58], [4.25, 7.58, 14.58], [2.81, 8.99, 14.96], [0.0, 5.46, 15.36], [4.17, 0.97, 15.48], [1.45, 0.97, 15.48], [1.45, 3.76, 16.47], [4.17, 3.76, 16.47], [0.0, 8.7, 16.59], [2.81, 5.18, 16.99], [4.25, 6.58, 17.37], [1.36, 6.58, 17.37], [2.81, 1.75, 17.6], [0.0, 3.37, 17.88], [4.21, 0.0, 18.34], [1.4, 0.0, 18.34], [0.0, 6.07, 18.79], [2.81, 7.7, 19.08], [1.36, 2.86, 19.3], [4.25, 2.86, 19.3], [2.81, 4.27, 19.69], [0.0, 0.74, 20.09], [4.17, 5.69, 20.2], [1.45, 5.69, 20.2], [1.45, 8.48, 21.2], [4.17, 8.48, 21.2], [0.0, 3.98, 21.31], [2.81, 0.45, 21.71], [4.25, 1.86, 22.09], [1.36, 1.86, 22.09], [2.81, 6.47, 22.32], [0.0, 8.09, 22.61], [4.21, 4.72, 23.06], [1.4, 4.72, 23.06], [0.0, 1.35, 23.51], [2.81, 2.97, 23.8], [1.36, 7.58, 24.02], [4.25, 7.58, 24.02], [2.81, 8.99, 24.41], [5.61, 5.46, 24.79], [4.17, 0.96, 24.94], [1.44, 0.96, 24.94], [1.44, 3.72, 25.92], [4.17, 3.72, 25.92], [-0.0, 8.69, 26.07], [2.8, 5.19, 26.35], [4.18, 6.65, 26.68], [1.43, 6.65, 26.68], [2.8, 1.71, 27.05], [-0.0, 3.36, 27.34], [4.18, 9.4, 27.9], [1.43, 9.4, 27.9], [5.61, 6.09, 27.99], [2.8, 7.54, 28.64], [1.36, 2.91, 28.82], [4.25, 2.91, 28.82], [2.8, 4.34, 29.02], [-0.0, 0.91, 29.49], [4.28, 5.67, 29.38], [1.33, 5.67, 29.38], [2.8, 2.4, 48.85], [2.8, 8.57, 48.22], [5.61, 4.14, 48.05], [4.15, 6.34, 47.97], [1.46, 6.34, 47.97], [2.8, 4.08, 48.17], [1.31, 1.56, 48.24], [4.3, 1.56, 48.25], [5.61, 8.71, 48.06], [2.8, 5.6, 46.95], [5.61, 0.76, 47.04], [1.45, 4.74, 45.82], [4.15, 4.74, 45.82], [2.8, 7.09, 45.77], [4.23, 0.08, 45.9], [1.37, 0.08, 45.9], [5.61, 2.37, 45.92], [2.8, 2.4, 45.66], [5.61, 7.1, 45.77], [2.8, 8.69, 44.59], [5.61, 3.96, 44.61], [2.8, 5.54, 43.41], [5.61, 0.82, 43.41], [4.14, 3.15, 43.34], [1.45, 3.16, 43.34], [2.81, 0.85, 43.34], [1.34, 7.87, 43.34], [4.26, 7.88, 43.34], [0.0, 5.57, 43.34], [2.8, 2.39, 42.21], [5.61, 7.11, 42.21], [1.46, 1.62, 41.08], [4.15, 1.62, 41.08], [2.79, 3.93, 41.08], [4.26, 6.34, 41.08], [1.34, 6.34, 41.08], [5.6, 8.65, 41.08], [2.8, 8.67, 41.0], [5.61, 3.95, 41.0], [2.8, 5.54, 39.83], [5.61, 0.81, 39.83], [2.8, 2.4, 38.66], [5.61, 7.12, 38.66], [4.14, 0.0, 38.59], [1.45, 0.01, 38.59], [2.81, 7.15, 38.59], [1.34, 4.73, 38.59], [4.26, 4.74, 38.59], [0.0, 2.42, 38.59], [2.8, 8.68, 37.46], [5.61, 3.96, 37.46], [1.46, 7.92, 36.33], [4.15, 7.91, 36.33], [2.79, 0.78, 36.33], [4.26, 3.2, 36.33], [1.34, 3.19, 36.33], [5.6, 5.5, 36.33], [2.8, 5.53, 36.25], [5.61, 0.8, 36.25], [2.8, 2.4, 35.09], [5.61, 7.1, 35.08], [2.8, 8.65, 33.84], [5.61, 3.99, 33.96], [4.15, 6.34, 33.84], [1.45, 6.34, 33.84], [2.8, 4.0, 33.93], [1.36, 1.57, 33.76], [4.24, 1.57, 33.76], [5.61, 8.72, 33.78], [2.8, 5.52, 32.69], [5.61, 0.8, 32.68], [1.41, 4.66, 31.75], [4.19, 4.66, 31.75], [2.8, 6.99, 31.55], [4.32, 0.07, 31.44], [1.28, 0.07, 31.44], [5.61, 2.36, 31.48], [2.8, 2.37, 31.57], [5.61, 7.04, 31.55], [5.61, 4.14, 30.36]], "largest_force_eV_per_A": 0.006}, "notes_on_the_results": {"warnings": ["In the slab of Ba₂MgWO₆, the elements' potentials have shifted from the bulk's by amounts that differ by 0.31 eV, and their mean places its edges.", "Ba₂MgWO₆'s bare levels, and so the dipole, are those of its partly filled plane, and may be far from a real surface's. So may the line-up, where the crystals hardly bond."]}, "run_times": ["structure search with the learned potential PET-MAD and D3 (170 atoms): 481 s on 16 vCPUs (AMD EPYC).", "r²SCAN+rVV10 potentials and edges of a bulk crystal in our DFT code, 2 runs (10 to 18 atoms): 8 to 14 s each on 16 vCPUs (AMD EPYC).", "HSE06 band edges of a bulk crystal in our DFT code, 2 runs (10 to 18 atoms): 14 to 20 s each on 16 vCPUs (AMD EPYC, Intel Xeon).", "r²SCAN+rVV10 relaxation of a slab in our DFT code, 5 runs (80 to 170 atoms): 72 to 701 s each on 16 vCPUs (AMD EPYC, Intel Xeon).", "r²SCAN+rVV10 single point of a slab in our DFT code, 5 runs (80 to 170 atoms): 41 to 195 s each on 16 vCPUs (AMD EPYC, Intel Xeon)."]}